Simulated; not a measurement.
{"material": "Amm2 BaTiO₃(100) on F-43m SiC(110)", "family": "junctions of semiconductors and insulators", "design": {"substrate": "SiC", "film": "BaTiO3 Amm2", "fit": 1}, "method": "One abrupt interface between two stoichiometric slabs in vacuum, at 0 K, with the film strained to the substrate. Indices are on the axes of each space group's standard setting. Each crystal was relaxed beforehand in r²SCAN+rVV10 in VASP. The learned potential PET-MAD ranked its faces and endings, and with D3 chose the arrangement, and but for magnetic metals and some other magnets set the film's thinning and inner displacements and each slab's far face, which DFT holds as they are. r²SCAN+rVV10 in our DFT code (PAW, 480 eV, dipole correction) relaxed up to 6 Å on each side of the interface, and the same atoms of each slab alone, for up to three pairs of endings. The values are those of the pair with the highest work of separation less the cost of its two cuts, which is the potential's less what the bare slabs gain in DFT. Band edges are those of the unstrained bulk crystals in HSE06, plus any spin–orbit shift from r²SCAN in VASP, lined up by the atoms' potentials in each slab's middle, and followed to the interface along any field there.", "check_against_measurements": {"summary": "The valence offsets were compared with published measurements on 103 pairs, whatever face was measured, and the conduction offsets on 40, many of them derived from measured gaps. They were 0.91 and 0.93 eV off (root mean square). Half of the valence offsets were within 0.38 eV, but 19 missed by over 1 eV, and the worst by 3.9 eV. Sorted afterwards, those with a face that is said to be made neutral by a partly filled plane, or with a warning of a field, did no better than predicting no change, and those with a gap of over 6 eV were about 1.2 eV off. The work and the dipole are unchecked. About a fifth of the library was added after this comparison: most of its magnets, ordered alloys and semimetals, every crystal of over 24 atoms, and those with Pr, Nd or a noble gas.", "properties": {"valence offset": {"bar": "missed, with a mean error in a change of 0.92 eV, against a bar of 0.35 and 1.76 for predicting no change", "least_change_taken_as_resolved": "0.95 eV"}, "conduction offset": {"bar": "missed, with a mean error in a change of 0.70 eV, against a bar of 0.35 and 1.42 for predicting no change", "least_change_taken_as_resolved": "0.95 eV"}}}, "known_limit": "Our DFT code often warns that a k-mesh, which is shifted off Γ, lacks the crystal's symmetry. For 107 bulk crystals with that warning, the HSE06 gaps were within 0.1 eV of VASP's. Its effect on the slabs is untested.", "warnings": ["Nothing tests how far the two crystals would react in time, or whether this interface could be grown. Other faces, endings or oxygen contents can give very different values."], "caution": "Some of these results are doubtful; see the notes after them.", "substrate": {"formula": "SiC", "space_group": "F-43m", "lattice_lengths_A": [4.35, 4.35, 4.35], "face": "(110)", "cells_in_the_ending": 1, "outer_planes_before_relaxing": "SiC, SiC at 1.5 Å", "on_the_relaxed_bare_face": "each element's outermost atom lies at a depth of 0.0 Å for C and 0.2 Å for Si", "hse06_gap_eV": 2.22, "r2scan_rvv10_gap_without_spin_orbit_coupling_eV": 1.68, "spin_orbit_coupling_included": false, "bare_ionisation_energy_eV": 6.71, "bare_electron_affinity_eV": 4.49}, "film": {"formula": "BaTiO3", "space_group": "Amm2", "lattice_lengths_A": [3.972, 5.668, 5.683], "face": "(100)", "cells_in_the_ending": 1, "outer_planes_before_relaxing": "TiO₂, BaO at 2.0 Å", "on_the_relaxed_bare_face": "each element's outermost atom lies at a depth of 0.0 Å for O, 0.1 Å for Ti and 1.9 Å for Ba", "note": "The lattice lengths are the unstrained crystal's, and the bare levels the strained film's.", "hse06_gap_eV": 3.52, "r2scan_rvv10_gap_without_spin_orbit_coupling_eV": 2.44, "spin_orbit_coupling_included": true, "bare_ionisation_energy_eV": 7.48, "bare_electron_affinity_eV": 3.97}, "fit": "5 cells of BaTiO₃(100) on 6 of SiC(110), with [031] along [001], in 80.3 Å² and 269 atoms; the film is strained by +2.7% and −2.9% in the plane and +0.5% along its normal", "values": {"valence_offset_eV": -2.02, "conduction_offset_eV": -0.73, "work_of_separation_J_per_m2": 2.3, "shortest_distance_across_A": 1.64, "interface_dipole_eV": -1.26, "alignment": "staggered (type II), with the lower conduction edge in BaTiO₃ and the higher valence edge in SiC"}, "standard_errors": {}, "definitions": {"valence_offset_eV": "The film's valence edge less the substrate's.", "conduction_offset_eV": "The film's conduction edge less the substrate's.", "work_of_separation_J_per_m2": "The energy to part the interface into two relaxed slabs, with the film still strained.", "shortest_distance_across_A": "The shortest distance between an atom of the substrate and one of the film.", "interface_dipole_eV": "How far joining raises the film's levels against the substrate's, from where a common vacuum level puts them."}, "search": ["the learned potential PET-MAD, with D3's dispersion, relaxed 32 placings of 2 pairs of endings, and has a work of separation of 2.17 J/m² for this one", "SiC ends, before relaxing and in one cell of its face, in SiC, SiC at 1.5 Å", "BaTiO₃ ends, before relaxing and in one cell of its face, in TiO₂, BaO at 2.0 Å"], "other_endings": ["in the same DFT with BaTiO₃ ending in BaO, TiO₂ at 2.0 Å, which ranks 1.82 J/m² behind: valence offset +1.46 eV, conduction offset +2.75 eV, dipole −1.33 eV and work of separation 0.47 J/m², with a bare ionisation energy of 3.92 eV for BaTiO₃ and O–C nearest across (its joined cell's furthest atom, of Si, moved 0.34 Å; less sure, for a field in a slab and next to no gap in the joined cell)"], "bonding": "shortest distance across 1.64 Å (O–Si, the film's atom first); contacts within 1.17 times their covalent radii and 0.7 Å of both atoms' shortest: O–Si 6.2 per nm² at 1.64–1.71 Å, Ti–C 7.5 per nm² at 2.06–2.61 Å", "structure": {"cell_A": [[0.0, 8.701, 0.0], [-9.228, 0.0, 0.0], [0.0, 0.0, 50.4]], "symbols": "Si C Si C Si C Si C Si C Si C Si C Si C Si C Si C Si C Si C Si C Si C Si C Si C Si C Si C Si C Si C Si C Si C Si C Si C Si C Si C Si C Si C Si C Si C Si C Si C Si C Si C Si C Si C Si C Si C Si C Si C Si C Si C Si C Si C Si C Si C Si C Si C Si C Si C Si C Si C Si C Si C Si C Si C Si C Si C Si C Si C Si C Si C Si C Si C Si C Si C Si C Si C Si C Si C Si C Si C Ba O Ti O O Ba O Ti O O Ba O Ti O O Ba O Ti O O Ba O Ti O O Ba O Ti O O Ba O Ti O O Ba O Ti O O Ba O Ti O O Ba O Ti O O Ba O Ti O O Ba O Ti O O Ba O Ti O O Ba O Ti O O Ba O Ti O O Ba O Ti O O Ba O Ti O O Ba O Ti O O Ba O Ti O O Ba O Ti O O Ba O Ti O O Ba O Ti O O Ba O Ti O O Ba O Ti O O Ba O Ti O O", "substrate_atoms": 144, "positions_from_the_learned_potential_A": [[-4.62, 1.95, 6.93], [-6.15, 1.13, 6.7], [-6.15, 0.0, 8.16], [-4.62, 3.29, 8.2], [-4.62, 2.17, 9.77], [-6.15, 1.08, 9.75], [-6.15, 0.0, 11.29], [-4.62, 3.27, 11.29], [-4.61, 2.18, 12.83], [-6.15, 1.09, 12.83], [-6.15, 0.0, 14.36], [-4.61, 3.26, 14.36], [-4.61, 2.18, 15.9], [-6.15, 1.09, 15.9], [-6.15, 0.0, 17.44], [-4.61, 3.26, 17.44], [-4.61, 2.17, 18.97], [-6.15, 1.08, 18.97], [-6.16, 8.7, 20.51], [-4.61, 3.25, 20.49], [-4.65, 2.17, 22.04], [-6.15, 1.04, 22.05], [-6.12, 8.61, 23.58], [-4.71, 3.31, 23.47], [-4.62, 6.3, 6.93], [-6.15, 5.48, 6.7], [-6.15, 4.35, 8.16], [-4.62, 7.64, 8.2], [-4.62, 6.52, 9.77], [-6.15, 5.43, 9.75], [-6.15, 4.35, 11.29], [-4.62, 7.62, 11.29], [-4.61, 6.53, 12.83], [-6.15, 5.44, 12.83], [-6.15, 4.35, 14.36], [-4.61, 7.61, 14.36], [-4.61, 6.53, 15.9], [-6.15, 5.44, 15.9], [-6.15, 4.35, 17.44], [-4.61, 7.61, 17.44], [-4.61, 6.53, 18.97], [-6.14, 5.44, 18.98], [-6.15, 4.35, 20.5], [-4.6, 7.63, 20.49], [-4.59, 6.53, 22.01], [-6.12, 5.48, 22.03], [-6.24, 4.3, 23.45], [-4.5, 7.65, 23.53], [-1.54, 1.95, 6.93], [-3.08, 1.13, 6.7], [-3.08, 0.0, 8.16], [-1.54, 3.29, 8.2], [-1.54, 2.17, 9.77], [-3.08, 1.08, 9.75], [-3.08, 0.0, 11.29], [-1.54, 3.27, 11.29], [-1.54, 2.18, 12.83], [-3.08, 1.09, 12.83], [-3.08, 0.0, 14.36], [-1.54, 3.26, 14.36], [-1.54, 2.18, 15.9], [-3.08, 1.09, 15.9], [-3.08, 0.0, 17.44], [-1.54, 3.26, 17.44], [-1.52, 2.18, 19.0], [-3.06, 1.1, 18.96], [-3.05, 8.7, 20.47], [-1.53, 3.27, 20.55], [-1.52, 2.22, 22.15], [-3.07, 1.16, 22.01], [-2.94, 8.52, 23.23], [-1.65, 3.36, 23.68], [-1.54, 6.3, 6.93], [-3.08, 5.48, 6.7], [-3.08, 4.35, 8.16], [-1.54, 7.64, 8.2], [-1.54, 6.52, 9.77], [-3.08, 5.43, 9.75], [-3.08, 4.35, 11.29], [-1.54, 7.62, 11.29], [-1.54, 6.53, 12.83], [-3.08, 5.44, 12.83], [-3.08, 4.35, 14.36], [-1.54, 7.61, 14.36], [-1.54, 6.53, 15.9], [-3.08, 5.44, 15.9], [-3.08, 4.35, 17.44], [-1.54, 7.61, 17.44], [-1.54, 6.52, 18.99], [-3.07, 5.44, 18.97], [-3.07, 4.34, 20.5], [-1.52, 7.59, 20.53], [-1.47, 6.51, 22.12], [-3.06, 5.47, 22.02], [-3.2, 4.35, 23.49], [-1.42, 7.7, 23.53], [-7.69, 1.95, 6.93], [-0.0, 1.13, 6.7], [-0.0, 0.0, 8.16], [-7.69, 3.29, 8.2], [-7.69, 2.17, 9.77], [-0.0, 1.08, 9.75], [-0.0, 0.0, 11.29], [-7.69, 3.27, 11.29], [-7.69, 2.18, 12.83], [0.0, 1.09, 12.83], [-9.23, 0.0, 14.36], [-7.69, 3.26, 14.36], [-7.69, 2.18, 15.9], [-9.23, 1.09, 15.9], [-9.23, 0.0, 17.44], [-7.69, 3.26, 17.44], [-7.68, 2.18, 18.98], [-9.22, 1.1, 18.95], [-9.22, 0.01, 20.5], [-7.67, 3.26, 20.49], [-7.67, 2.16, 22.05], [-9.21, 1.11, 22.0], [-9.08, 8.63, 23.45], [-7.66, 3.2, 23.52], [-7.69, 6.3, 6.93], [-0.0, 5.48, 6.7], [-0.0, 4.35, 8.16], [-7.69, 7.64, 8.2], [-7.69, 6.52, 9.77], [-0.0, 5.43, 9.75], [-0.0, 4.35, 11.29], [-7.69, 7.62, 11.29], [-7.69, 6.53, 12.83], [0.0, 5.44, 12.83], [-9.23, 4.35, 14.36], [-7.69, 7.61, 14.36], [-7.69, 6.53, 15.9], [-9.23, 5.44, 15.9], [-9.23, 4.35, 17.44], [-7.69, 7.61, 17.44], [-7.69, 6.52, 18.98], [-0.01, 5.44, 18.98], [-9.2, 4.35, 20.55], [-7.69, 7.61, 20.5], [-7.69, 6.51, 22.08], [-9.2, 5.39, 22.13], [-9.2, 4.18, 23.68], [-7.6, 7.53, 23.6], [-5.02, 4.84, 43.67], [-7.9, 5.71, 43.7], [-7.75, 5.71, 41.81], [-6.07, 6.56, 41.8], [-6.97, 3.96, 41.79], [-5.04, 4.84, 39.76], [-7.89, 5.71, 39.76], [-7.71, 5.69, 37.79], [-6.1, 6.57, 37.79], [-7.0, 3.97, 37.79], [-5.04, 4.83, 35.79], [-7.89, 5.71, 35.79], [-7.71, 5.69, 33.8], [-6.1, 6.57, 33.8], [-7.0, 3.97, 33.8], [-5.04, 4.83, 31.8], [-7.89, 5.71, 31.8], [-7.73, 5.77, 29.85], [-6.1, 6.53, 29.83], [-6.98, 3.95, 29.74], [-5.08, 4.84, 27.78], [-7.71, 5.69, 27.6], [-7.74, 6.13, 25.7], [-5.79, 6.94, 25.94], [-6.33, 4.66, 25.12], [-8.71, 3.1, 43.67], [-2.36, 3.97, 43.7], [-2.22, 3.97, 41.81], [-0.53, 4.82, 41.8], [-1.43, 2.22, 41.79], [-8.73, 3.1, 39.76], [-2.35, 3.97, 39.76], [-2.17, 3.95, 37.79], [-0.56, 4.83, 37.79], [-1.47, 2.23, 37.79], [-8.73, 3.09, 35.79], [-2.35, 3.97, 35.79], [-2.17, 3.95, 33.8], [-0.56, 4.83, 33.8], [-1.47, 2.23, 33.8], [-8.73, 3.09, 31.8], [-2.35, 3.97, 31.8], [-2.19, 3.97, 29.83], [-0.53, 4.78, 29.78], [-1.48, 2.22, 29.77], [-8.71, 3.16, 27.68], [-2.26, 4.09, 27.71], [-2.33, 3.5, 25.85], [-9.14, 4.93, 25.19], [-1.45, 2.04, 26.27], [-3.18, 1.36, 43.67], [-6.06, 2.23, 43.7], [-5.91, 2.23, 41.81], [-4.23, 3.08, 41.8], [-5.12, 0.48, 41.79], [-3.19, 1.36, 39.76], [-6.04, 2.23, 39.76], [-5.86, 2.21, 37.79], [-4.26, 3.09, 37.79], [-5.16, 0.49, 37.79], [-3.19, 1.35, 35.79], [-6.04, 2.23, 35.79], [-5.86, 2.21, 33.8], [-4.26, 3.09, 33.8], [-5.16, 0.49, 33.8], [-3.19, 1.35, 31.8], [-6.04, 2.23, 31.8], [-5.97, 2.27, 29.97], [-4.32, 3.07, 29.74], [-5.24, 0.55, 29.75], [-3.38, 1.26, 27.94], [-6.25, 2.43, 27.16], [-5.82, 2.59, 25.33], [-3.96, 2.84, 25.98], [-5.98, 0.82, 24.96], [-6.87, 8.32, 43.67], [-0.52, 0.49, 43.7], [-0.37, 0.49, 41.81], [-7.92, 1.34, 41.8], [-8.81, 7.44, 41.79], [-6.88, 8.32, 39.76], [-0.51, 0.49, 39.76], [-0.33, 0.46, 37.79], [-7.95, 1.35, 37.79], [-8.85, 7.45, 37.79], [-6.88, 8.31, 35.79], [-0.51, 0.49, 35.79], [-0.33, 0.46, 33.8], [-7.95, 1.35, 33.8], [-8.85, 7.45, 33.8], [-6.88, 8.31, 31.8], [-0.51, 0.49, 31.8], [-0.39, 0.5, 29.79], [-7.95, 1.38, 29.75], [-8.77, 7.41, 29.77], [-6.85, 8.48, 27.72], [-0.55, 0.4, 27.89], [-0.93, 0.2, 25.95], [-9.04, 0.95, 24.77], [-8.9, 7.48, 26.14], [-1.33, 6.58, 43.67], [-4.21, 7.45, 43.7], [-4.06, 7.45, 41.81], [-2.38, 8.3, 41.8], [-3.28, 5.7, 41.79], [-1.35, 6.58, 39.76], [-4.2, 7.45, 39.76], [-4.02, 7.43, 37.79], [-2.41, 8.31, 37.79], [-3.31, 5.71, 37.79], [-1.34, 6.57, 35.79], [-4.2, 7.45, 35.79], [-4.02, 7.43, 33.8], [-2.41, 8.31, 33.8], [-3.31, 5.71, 33.8], [-1.34, 6.57, 31.8], [-4.2, 7.45, 31.8], [-4.04, 7.39, 29.8], [-2.36, 8.26, 29.86], [-3.26, 5.65, 29.85], [-1.37, 6.5, 27.9], [-4.18, 7.36, 28.0], [-4.07, 6.99, 25.39], [-2.73, 8.23, 25.98], [-3.25, 5.3, 24.99]], "relaxed_positions_A": [[-4.62, 1.95, 6.93], [-6.15, 1.13, 6.7], [-6.15, 0.0, 8.16], [-4.62, 3.29, 8.2], [-4.62, 2.17, 9.77], [-6.15, 1.08, 9.75], [-6.15, 0.0, 11.29], [-4.62, 3.27, 11.29], [-4.61, 2.18, 12.83], [-6.15, 1.09, 12.83], [-6.15, 0.0, 14.36], [-4.61, 3.26, 14.36], [-4.61, 2.18, 15.9], [-6.15, 1.09, 15.9], [-6.15, 0.0, 17.44], [-4.61, 3.26, 17.44], [-4.61, 2.18, 18.98], [-6.15, 1.09, 18.97], [-6.15, 8.7, 20.5], [-4.6, 3.26, 20.51], [-4.62, 2.18, 22.07], [-6.13, 1.05, 22.04], [-6.13, 8.64, 23.54], [-4.61, 3.26, 23.54], [-4.62, 6.3, 6.93], [-6.15, 5.48, 6.7], [-6.15, 4.35, 8.16], [-4.62, 7.64, 8.2], [-4.62, 6.52, 9.77], [-6.15, 5.43, 9.75], [-6.15, 4.35, 11.29], [-4.62, 7.62, 11.29], [-4.61, 6.53, 12.83], [-6.15, 5.44, 12.83], [-6.15, 4.35, 14.36], [-4.61, 7.61, 14.36], [-4.61, 6.53, 15.9], [-6.15, 5.44, 15.9], [-6.15, 4.35, 17.44], [-4.61, 7.61, 17.44], [-4.6, 6.52, 18.97], [-6.14, 5.45, 18.96], [-6.14, 4.35, 20.49], [-4.6, 7.63, 20.49], [-4.6, 6.52, 22.0], [-6.13, 5.47, 22.0], [-6.11, 4.32, 23.45], [-4.58, 7.61, 23.56], [-1.54, 1.95, 6.93], [-3.08, 1.13, 6.7], [-3.08, 0.0, 8.16], [-1.54, 3.29, 8.2], [-1.54, 2.17, 9.77], [-3.08, 1.08, 9.75], [-3.08, 0.0, 11.29], [-1.54, 3.27, 11.29], [-1.54, 2.18, 12.83], [-3.08, 1.09, 12.83], [-3.08, 0.0, 14.36], [-1.54, 3.26, 14.36], [-1.54, 2.18, 15.9], [-3.08, 1.09, 15.9], [-3.08, 0.0, 17.44], [-1.54, 3.26, 17.44], [-1.53, 2.19, 19.0], [-3.06, 1.09, 18.98], [-3.05, 8.7, 20.49], [-1.53, 3.26, 20.55], [-1.52, 2.23, 22.17], [-3.06, 1.12, 22.05], [-3.04, 8.55, 23.32], [-1.6, 3.35, 23.68], [-1.54, 6.3, 6.93], [-3.08, 5.48, 6.7], [-3.08, 4.35, 8.16], [-1.54, 7.64, 8.2], [-1.54, 6.52, 9.77], [-3.08, 5.43, 9.75], [-3.08, 4.35, 11.29], [-1.54, 7.62, 11.29], [-1.54, 6.53, 12.83], [-3.08, 5.44, 12.83], [-3.08, 4.35, 14.36], [-1.54, 7.61, 14.36], [-1.54, 6.53, 15.9], [-3.08, 5.44, 15.9], [-3.08, 4.35, 17.44], [-1.54, 7.61, 17.44], [-1.52, 6.53, 18.99], [-3.07, 5.44, 18.98], [-3.06, 4.35, 20.51], [-1.51, 7.61, 20.56], [-1.49, 6.51, 22.14], [-3.06, 5.49, 22.03], [-3.12, 4.35, 23.48], [-1.48, 7.73, 23.65], [-7.69, 1.95, 6.93], [-0.0, 1.13, 6.7], [-0.0, 0.0, 8.16], [-7.69, 3.29, 8.2], [-7.69, 2.17, 9.77], [-0.0, 1.08, 9.75], [-0.0, 0.0, 11.29], [-7.69, 3.27, 11.29], [-7.69, 2.18, 12.83], [0.0, 1.09, 12.83], [-9.23, 0.0, 14.36], [-7.69, 3.26, 14.36], [-7.69, 2.18, 15.9], [-9.23, 1.09, 15.9], [-9.23, 0.0, 17.44], [-7.69, 3.26, 17.44], [-7.69, 2.18, 18.98], [-9.22, 1.09, 18.98], [-9.22, 0.02, 20.52], [-7.67, 3.26, 20.52], [-7.63, 2.18, 22.09], [-9.2, 1.14, 22.04], [-9.14, 8.74, 23.5], [-7.57, 3.22, 23.6], [-7.69, 6.3, 6.93], [-0.0, 5.48, 6.7], [-0.0, 4.35, 8.16], [-7.69, 7.64, 8.2], [-7.69, 6.52, 9.77], [-0.0, 5.43, 9.75], [-0.0, 4.35, 11.29], [-7.69, 7.62, 11.29], [-7.69, 6.53, 12.83], [0.0, 5.44, 12.83], [-9.23, 4.35, 14.36], [-7.69, 7.61, 14.36], [-7.69, 6.53, 15.9], [-9.23, 5.44, 15.9], [-9.23, 4.35, 17.44], [-7.69, 7.61, 17.44], [-7.69, 6.52, 18.98], [0.01, 5.43, 18.99], [-9.22, 4.35, 20.55], [-7.69, 7.61, 20.51], [-7.69, 6.5, 22.04], [-9.2, 5.4, 22.14], [-9.17, 4.2, 23.7], [-7.66, 7.59, 23.56], [-5.49, 4.52, 44.1], [-8.37, 5.4, 44.14], [-8.22, 5.4, 42.25], [-6.54, 6.25, 42.24], [-7.43, 3.65, 42.22], [-5.5, 4.52, 40.2], [-8.36, 5.4, 40.2], [-8.18, 5.37, 38.22], [-6.57, 6.25, 38.22], [-7.47, 3.66, 38.22], [-5.5, 4.52, 36.23], [-8.35, 5.4, 36.23], [-8.18, 5.37, 34.23], [-6.57, 6.25, 34.23], [-7.47, 3.66, 34.23], [-5.5, 4.52, 32.24], [-8.35, 5.4, 32.24], [-8.17, 5.43, 30.15], [-6.52, 6.24, 30.27], [-7.41, 3.6, 30.18], [-5.63, 4.58, 28.1], [-8.28, 5.39, 28.35], [-7.73, 6.47, 25.3], [-6.13, 7.08, 26.23], [-6.12, 5.18, 24.88], [-9.18, 2.78, 44.1], [-2.83, 3.66, 44.14], [-2.68, 3.66, 42.25], [-1.0, 4.51, 42.24], [-1.9, 1.91, 42.22], [-9.19, 2.78, 40.2], [-2.82, 3.66, 40.2], [-2.64, 3.63, 38.22], [-1.03, 4.51, 38.22], [-1.93, 1.92, 38.22], [-9.19, 2.78, 36.23], [-2.82, 3.66, 36.23], [-2.64, 3.63, 34.23], [-1.03, 4.51, 34.23], [-1.93, 1.92, 34.23], [-9.19, 2.78, 32.24], [-2.82, 3.66, 32.24], [-2.7, 3.66, 30.38], [-1.08, 4.46, 30.18], [-2.03, 1.93, 30.15], [-9.31, 2.79, 27.99], [-2.4, 3.76, 27.33], [-2.95, 3.1, 25.74], [-8.93, 5.09, 25.07], [-2.33, 1.37, 25.91], [-3.64, 1.04, 44.1], [-6.52, 1.92, 44.14], [-6.38, 1.92, 42.25], [-4.69, 2.77, 42.24], [-5.59, 0.17, 42.22], [-3.66, 1.04, 40.2], [-6.51, 1.92, 40.2], [-6.33, 1.89, 38.22], [-4.72, 2.77, 38.22], [-5.63, 0.18, 38.22], [-3.66, 1.04, 36.23], [-6.51, 1.92, 36.23], [-6.33, 1.89, 34.23], [-4.72, 2.77, 34.23], [-5.63, 0.18, 34.23], [-3.66, 1.04, 32.24], [-6.51, 1.92, 32.24], [-6.44, 1.95, 30.41], [-4.78, 2.77, 30.06], [-5.66, 0.25, 30.14], [-3.73, 0.88, 28.1], [-7.08, 2.44, 26.97], [-6.28, 2.48, 25.38], [-4.66, 2.82, 26.37], [-6.08, 0.77, 24.95], [-7.33, 8.0, 44.1], [-0.98, 0.18, 44.14], [-0.84, 0.18, 42.25], [-8.38, 1.03, 42.24], [-9.28, 7.13, 42.22], [-7.35, 8.0, 40.2], [-0.97, 0.18, 40.2], [-0.79, 0.15, 38.22], [-8.41, 1.03, 38.22], [-9.32, 7.14, 38.22], [-7.35, 8.0, 36.23], [-0.97, 0.18, 36.23], [-0.79, 0.15, 34.23], [-8.41, 1.03, 34.23], [-9.32, 7.14, 34.23], [-7.35, 8.0, 32.24], [-0.97, 0.18, 32.24], [-0.88, 0.15, 30.11], [-8.38, 1.1, 30.14], [-9.27, 7.15, 30.21], [-7.38, 8.12, 28.21], [-1.04, 0.18, 28.27], [-1.29, -0.22, 25.71], [-9.23, 0.86, 24.93], [-9.08, 7.37, 26.3], [-1.8, 6.26, 44.1], [-4.68, 7.14, 44.14], [-4.53, 7.14, 42.25], [-2.85, 7.99, 42.24], [-3.74, 5.39, 42.22], [-1.81, 6.26, 40.2], [-4.66, 7.14, 40.2], [-4.48, 7.11, 38.22], [-2.88, 8.0, 38.22], [-3.78, 5.4, 38.22], [-1.81, 6.26, 36.23], [-4.66, 7.14, 36.23], [-4.48, 7.11, 34.23], [-2.88, 8.0, 34.23], [-3.78, 5.4, 34.23], [-1.81, 6.26, 32.24], [-4.66, 7.14, 32.24], [-4.49, 7.09, 30.17], [-2.82, 7.97, 30.25], [-3.73, 5.29, 30.17], [-1.71, 6.18, 28.08], [-4.63, 7.07, 28.41], [-4.48, 6.65, 25.38], [-3.07, 7.56, 26.14], [-3.33, 5.14, 24.98]], "largest_force_eV_per_A": 0.062}, "notes_on_the_results": {"warnings": ["In the slab of BaTiO₃, the elements' potentials have shifted from the bulk's by amounts that differ by 0.28 eV, and their mean places its edges.", "The joined cell has rearranged, moving an atom of O in BaTiO₃ by 2.4 Å, and another search could end elsewhere.", "The crystals have begun to react or mix, and the values include that. These atoms have lost at least half of their shortest bonds to their own crystal, and are bonded to the other: 1 O of BaTiO₃ (from Ti to Si)."]}, "run_times": ["structure search with the learned potential PET-MAD and D3 (269 atoms): 1,286 s on 16 vCPUs (AMD EPYC).", "r²SCAN+rVV10 potentials and edges of a bulk crystal in our DFT code, 2 runs (2 to 5 atoms): 6 to 17 s each on 16 vCPUs (Intel Xeon).", "HSE06 band edges of a bulk crystal in our DFT code, 2 runs (2 to 5 atoms): 8 to 19 s each on 16 vCPUs (Intel Xeon).", "r²SCAN+rVV10 relaxation of a slab in our DFT code (269 atoms): 3,715 s on 16 vCPUs (Intel Xeon).", "r²SCAN+rVV10 relaxation of a slab in our DFT code, 5 runs (125 to 269 atoms): 64 to 811 s each on 16 vCPUs (AMD EPYC, Intel Xeon).", "r²SCAN+rVV10 single point of a slab in our DFT code, 5 runs (125 to 269 atoms): 53 to 210 s each on 16 vCPUs (AMD EPYC, Intel Xeon)."]}